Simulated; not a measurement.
{"property": "cleavage with guests", "host": "Cu", "host_structure": "fcc", "plane": "(1 1 1)", "guest": "Au on Cu sites", "coverage": "4.52 per nm², which is 1 in 4 of the plane's own cells", "series": ["The cleavage of fcc Cu on (1 1 1), with guests on Cu sites, 1 in 4 cells", "The cleavage of fcc Cu on (1 1 1), with Au on Cu sites"], "definition": "The guests lie in an ordered sheet at the cut. The work of separation is the energy to part the crystal at a cut, per unit area, and so is the sum of the two new faces' energies. The rigid one moves the two sides apart with no atom relaxed, and the traction is its slope with the opening. The relaxed work's change for each guest is the guest's energy on the new face less that in the crystal, which is the segregation energy in Rice and Wang's theory of embrittlement. A negative one weakens the crystal. The number of guests is fixed, as in a fast fracture, and every cell is neutral. The relaxed work takes them from their lowest form in the crystal to their lowest on a face, and the rigid one parts the crystal as it has relaxed around them. The rigid values are those of one cut. The cut one layer further along, or one that leaves the guests on the other half, can be weaker. Other defects of the same atoms in the crystal, such as an interstitial guest beside a vacancy, weren't searched, and may be lower. The z axis is the plane's normal, so a slab's upper face is (1 1 1).", "method": "r²SCAN in VASP 6.6.1 (a patched build), on 28 sites that are 14.4 Å thick, in a cell of 5.05 × 5.05 Å at 60°, with about 12.5 Å of vacuum once they're apart. The learned potential PET-MAD ranked the plane's cuts, of which r²SCAN's lowest was taken, and searched the clean faces for a reconstruction in this cell. It then relaxed the guest from the faces' outermost Cu sites, and from each sort of Cu site in the crystal, in 22 relaxations. r²SCAN relaxed the lowest forms, and every value and structure here is DFT's. In the crystal the plane's lattice and the cell's lean were held, and its height relaxed on the coarser mesh, so the traction at no opening isn't quite zero. The guest was given no moment of its own in its relaxations. Proposed forms in which a layer peels off, or a whole dense plane of a clean face slides onto other sites, were left out, since in a metastable crystal they begin another phase. The slab's middle, with 4 of its atoms, was held as in the crystal. The rest was relaxed on 36 k-points, and the energy is on 108 k-points, with Methfessel–Paxton smearing of 0.3 eV and, where its faces differ, a dipole correction. A relaxation had that only if the slab has a gap and its two vacuum levels differ by over 1 eV. The closed cell has the same points in the plane, and its cut was opened by lengthening its third vector, with fewer points along that as it opens, which can move the curve's tail by up to 3% of the work. All values are from plane waves to 600 eV and the PAW datasets Cu_GW and Au_sv_GW. Stresses were corrected for the basis's Pulay stress. The clean cells were run without spin. PBEsol, RPBE and r²SCAN+rVV10 repeated the key energies, and the traction at r²SCAN's peak, as single points on its structures, strained to their own lattices, but for r²SCAN+rVV10, which is on r²SCAN's. The other functionals had the starting moments of r²SCAN's magnetic states, and tried no others. Bader's charges are from critic2. Neighbours are listed out to 3.08 Å, or to 1.22 times the nearest one's distance if that is more, and gaps are those on the k-mesh. There is no spin–orbit coupling, zero-point motion or temperature.", "known_errors": "On the cases calculated so far, the main method missed its check against published measurements, most of them taken from abstracts or at second hand: against solutes' measured enthalpies of segregation to elements' surfaces, the sign was right in 63 of 69. The size was off by 85% (0.33 eV) at the median of 30, and typically 1.7 times the measured one, and the order was right in 87% of the pairs whose measurements differ by over 30%. In a few tests, a finer k-mesh, a thicker slab or single points in a second code, our DFT code, moved a guest's change in the relaxed work by about 0.01 eV, or under 1% of its cell's work. A harder search of 9 random cases moved none by over 0.01 eV. Those forms are included, but a face, or a guest on a site, may have a lower one too. The changes in the rigid work and the traction depend far more on the guest's form, and on how it lies to the cut: with N in AlN, two equally low forms give the first as 0.0 and −1.0 eV. ", "change_in_the_relaxed_work_eV_per_guest": {"r2SCAN": -0.61, "PBEsol": -0.55, "RPBE": -0.49, "r2SCAN+rVV10": -0.59}, "agreement_on_that_change": "The methods agree on the sign. They span 0.12 eV, or 21% of their mean size.", "change_in_the_relaxed_work_percent": {"r2SCAN": -14.2, "PBEsol": -12.2, "RPBE": -15.3, "r2SCAN+rVV10": -11.4}, "change_in_the_rigid_work_eV_per_guest": {"r2SCAN": -0.56, "PBEsol": -0.5, "RPBE": -0.45, "r2SCAN+rVV10": -0.53}, "change_in_the_peak_traction_percent": {"r2SCAN": -12.2, "PBEsol": -8.9, "RPBE": -10.5, "r2SCAN+rVV10": -10.6}, "agreement_on_the_traction's_change": "The methods agree on the sign. They span 3.3 percentage points, or 31% of their mean size.", "relaxed_work_of_separation_J_per_m2": {"with_guests": {"r2SCAN": 2.7, "PBEsol": 2.89, "RPBE": 1.885, "r2SCAN+rVV10": 3.3}, "clean": {"r2SCAN": 3.14, "PBEsol": 3.29, "RPBE": 2.22, "r2SCAN+rVV10": 3.72}}, "peak_traction_GPa": {"with_guests": {"r2SCAN": 19.5, "PBEsol": 21.6, "RPBE": 15.5, "r2SCAN+rVV10": 21.5}, "clean": {"r2SCAN": 22.2, "PBEsol": 23.7, "RPBE": 17.3, "r2SCAN+rVV10": 24.0}}, "cut": {"bonds_broken_in_the_cell": "12 Cu–Cu of 2.53 Å", "outermost_atoms": "4 Cu on both faces", "gap_between_its_atomic_planes_ang": 2.06}, "perfect_crystal_r2SCAN": {"space_group": "Fm-3m (225)", "conventional_cell_to_which_the_indices_refer": {"a_ang": 3.573}, "atoms": [{"element": "Cu", "neighbours_ang": "12 Cu at 2.527", "bader_charge_e": 0.0}]}, "guest_in_the_crystal_r2SCAN": {"distance_from_the_cut's_middle_ang": 1.09, "neighbours_ang": "6 Cu at 2.527, 6 Cu at 2.628", "bader_charge_e": -0.58, "expansion_along_the_normal_ang": 0.19, "starts_on_the_coarser_mesh": [{"start": "one of the search's", "ended": "as the one given"}], "structure": {"cell_ang": [[5.053, 0.0, 0.0], [2.527, 4.376, 0.0], [-2.527, -1.459, 14.627]], "atoms_ang": ["Cu 1.263 0.729 1.078", "Cu 2.524 1.457 3.171", "Cu 3.790 2.188 5.232", "Cu 5.052 2.917 7.299", "Cu 6.317 3.647 9.355", "Cu 7.562 4.366 11.411", "Cu 2.509 2.928 1.127", "Cu 3.790 3.650 3.171", "Cu 5.052 4.377 5.239", "Cu 6.317 5.107 7.299", "Cu 7.577 5.837 9.367", "Cu 8.844 6.585 11.411", "Cu 10.107 7.294 13.582", "Cu 3.790 0.709 1.127", "Cu 5.056 1.457 3.171", "Cu 6.317 2.187 5.239", "Cu 7.581 2.917 7.299", "Cu 8.844 3.644 9.367", "Cu 10.125 4.366 11.411", "Cu 11.370 5.106 13.582", "Cu 5.071 2.928 1.127", "Cu 6.317 3.647 3.183", "Cu 7.581 4.377 5.239", "Cu 8.844 5.106 7.305", "Cu 10.110 5.837 9.367", "Cu 11.370 6.565 11.459", "Cu 12.634 7.294 13.582", "Au 8.844 5.106 13.582"]}}, "guest_on_a_face_r2SCAN": {"face": "upper", "height_over_the_host's_outermost_atom_ang": 0.19, "neighbours_ang": "6 Cu at 2.534, 3 Cu at 2.705", "bader_charge_e": -0.53, "work_function_eV": {"upper_face": 4.99, "lower_face": 4.85}, "starts_on_the_coarser_mesh": [{"start": "one of the search's", "ended": "as the one given"}], "structure": {"cell_ang": [[5.053, 0.0, 0.0], [2.527, 4.376, 0.0], [0.0, 0.0, 24.9]], "atoms_ang": ["Cu 1.264 0.729 6.289", "Cu 2.528 1.458 8.334", "Cu 3.791 2.188 10.383", "Cu 5.054 2.917 12.439", "Cu 6.318 3.646 14.491", "Cu 7.572 4.371 16.540", "Cu 2.528 2.917 6.290", "Cu 3.791 3.646 8.334", "Cu 5.055 4.376 10.383", "Cu 6.318 5.105 12.439", "Cu 7.582 5.834 14.495", "Cu 8.845 6.574 16.540", "Cu 10.108 7.293 18.625", "Cu 3.791 0.729 6.290", "Cu 5.054 1.458 8.334", "Cu 6.318 2.188 10.383", "Cu 7.581 2.917 12.439", "Cu 8.845 3.647 14.495", "Cu 10.117 4.371 16.540", "Cu 11.371 5.105 18.625", "Cu 5.055 2.917 6.290", "Cu 6.318 3.646 8.333", "Cu 7.581 4.376 10.383", "Cu 8.845 5.105 12.439", "Cu 10.107 5.834 14.495", "Cu 11.371 6.564 16.543", "Cu 12.634 7.293 18.625", "Au 8.845 5.105 18.812"]}}, "clean_slab_r2SCAN": {"work_function_eV": 4.85, "largest_move_from_the_crystal's_sites_ang": 0.03}, "rigid_opening_with_guests_r2SCAN": {"columns": ["opening_ang", "energy_J_per_m2", "traction_GPa"], "rows": ["0 | 0.0 | 0.21", "0.25 | 0.25 | 16.8", "0.45 | 0.623 | 19.5", "0.65 | 1.006 | 18.5", "0.9 | 1.43 | 15.5", "1.4 | 2.034 | 9.1", "2.2 | 2.51 | 3.49", "apart | 2.745 | –"]}, "rigid_opening_clean_r2SCAN": {"columns": ["opening_ang", "energy_J_per_m2", "traction_GPa"], "rows": ["0 | 0.0 | -0.19", "0.25 | 0.274 | 18.7", "0.45 | 0.694 | 22.2", "0.65 | 1.133 | 21.2", "0.9 | 1.622 | 17.8", "1.4 | 2.318 | 10.5", "2.2 | 2.866 | 4.09", "apart | 3.148 | –"]}, "run_times": ["r²SCAN relaxation of the crystal, in VASP (1 atoms): 227 s on 16 vCPUs (AMD EPYC).", "a search of cuts and their faces on the learned potential PET-MAD (7 atoms): 66 s on 16 vCPUs (Intel Xeon).", "r²SCAN relaxation of a slab, in VASP (7 atoms): 104 s on 16 vCPUs (AMD EPYC).", "r²SCAN relaxation of a slab, from a shake, in VASP (7 atoms): 236 s on 16 vCPUs (AMD EPYC).", "a search of faces in a wider cell on the learned potential PET-MAD (28 atoms): 185 s on 16 vCPUs (AMD EPYC).", "r²SCAN relaxation of a slab, in VASP, 2 runs (28 atoms): 208 to 681 s each on 32 vCPUs (AMD EPYC).", "r²SCAN relaxation of a slab, from a shake, in VASP (28 atoms): 1,334 s on 32 vCPUs (AMD EPYC).", "a search of a guest's sites on the learned potential PET-MAD (28 atoms): 96 s on 16 vCPUs (AMD EPYC).", "r²SCAN single point of the closed cell, in VASP, 3 runs (28 atoms): 262 to 1,011 s each on 32 vCPUs (AMD EPYC, Intel Xeon).", "r²SCAN single point of a slab, in VASP, 4 runs (28 atoms): 342 to 851 s each on 32 vCPUs (AMD EPYC).", "r²SCAN single point of a partly opened cut, in VASP, 12 runs (28 atoms): 322 to 832 s each on 32 vCPUs (AMD EPYC, Intel Xeon).", "PBEsol relaxation of the crystal, in VASP (1 atoms): 38 s on 16 vCPUs (AMD EPYC).", "PBEsol single point of the closed cell, in VASP, 2 runs (28 atoms): 468 to 480 s each on 32 vCPUs (AMD EPYC).", "PBEsol single point of a slab, in VASP, 4 runs (28 atoms): 281 to 710 s each on 32 vCPUs (AMD EPYC, Intel Xeon).", "PBEsol single point of a partly opened cut, in VASP, 2 runs (28 atoms): 206 to 236 s each on 32 vCPUs (AMD EPYC).", "RPBE relaxation of the crystal, in VASP (1 atoms): 43 s on 16 vCPUs (AMD EPYC).", "RPBE single point of the closed cell, in VASP, 2 runs (28 atoms): 441 to 703 s each on 32 vCPUs (AMD EPYC, Intel Xeon).", "RPBE single point of a slab, in VASP, 4 runs (28 atoms): 289 to 399 s each on 32 vCPUs (AMD EPYC, Intel Xeon).", "RPBE single point of a partly opened cut, in VASP, 2 runs (28 atoms): 268 to 308 s each on 32 vCPUs (AMD EPYC, Intel Xeon).", "r²SCAN+rVV10 single point of the closed cell, in VASP, 2 runs (28 atoms): 982 to 1,144 s each on 32 vCPUs (AMD EPYC).", "r²SCAN+rVV10 single point of a slab, in VASP, 4 runs (28 atoms): 476 to 685 s each on 32 vCPUs (AMD EPYC, Intel Xeon).", "r²SCAN+rVV10 single point of a partly opened cut, in VASP, 2 runs (28 atoms): 475 to 680 s each on 32 vCPUs (AMD EPYC).", "r²SCAN relaxation of the crystal with its guest, in VASP (28 atoms): 534 s on 32 vCPUs (AMD EPYC)."]}